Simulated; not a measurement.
{"formula": "Fr3Rb2IO6", "space_group": "C2/m", "property": "phonon spectrum", "method": {"name": "harmonic phonons by finite displacements in r²SCAN", "program": "Our DFT code for the forces and phonopy 4.13 for the interpolation, with our own scripts for the force constants and sums", "known_error": "In our tests of r²SCAN, 11 of 136 crystals with a measured structure had an imaginary mode, and in 7 crystals whose lowest mode was at 20i to 73i cm⁻¹, VASP's lay within 9 cm⁻¹ of it."}, "notes": ["The force constants are from frozen waves at 6 distinct wavevectors, on a superlattice that is at least 13 Å across.", "The LO–TO splitting is from Born charges and ε∞ found by perturbation theory in our DFT code with r²SCAN.", "The zone's boundary is listed only where a wave doubles the cell.", "The dispersion's lines are in the reciprocal axes of the conventional cell, and run from Γ up to the wave that doubles the primitive cell. A point with * is interpolated, which is least sure for the lowest branches, and can make a real mode imaginary. At ζ = 0 the longitudinal modes have their shift for that direction.", "A negative frequency is an imaginary one.", "Wavevectors q are in the reciprocal axes of the conventional cell. After ≡ comes the shortest equivalent one.", "The vibrations are calculated without spin–orbit coupling, which can shift them with such heavy atoms.", "The remaining notes are on the crystal's structure and ground state.", "Nearly all the compounds of Fr from which the hull is built are copies of like elements' compounds, so a missing competing phase is likelier than usual.", "The gap in r²SCAN is typically 20 to 30% too narrow, by our tests."], "caution": "Some of these results are doubtful; see the notes after them.", "values": {"has_imaginary_modes": true, "most_imaginary_frequency_cm-1": -12, "most_imaginary_at": "Γ", "highest_frequency_cm-1": 631, "optical_frequencies_at_gamma_cm-1": [-12, 42, 52, 56, 59, 68, 70, 72, 75, 89, 93, 99, 109, 111, 119, 164, 167, 170, 278, 292, 301, 392, 399, 410, 412, 416, 419, 509, 524, 532, 558, 564, 630], "frequencies_at_zone_boundary_cm-1": {"q = (0, 0, 1/2)": [-10, 25, 35, 42, 46, 51, 57, 63, 65, 70, 75, 79, 85, 94, 98, 112, 115, 153, 155, 162, 173, 283, 292, 299, 400, 410, 411, 415, 419, 433, 508, 532, 535, 563, 621, 630], "q = (1, 0, 0) ≡ (0, 1, 0)": [6, 22, 27, 44, 46, 50, 61, 61, 70, 70, 75, 78, 84, 86, 99, 114, 125, 130, 162, 167, 170, 276, 287, 302, 392, 399, 409, 410, 424, 444, 521, 524, 531, 559, 605, 631], "q = (1/2, 1/2, 1/2)": [14, 34, 40, 48, 52, 53, 53, 64, 68, 70, 73, 80, 84, 87, 105, 107, 116, 134, 161, 165, 173, 280, 283, 287, 399, 407, 412, 413, 422, 438, 524, 538, 548, 570, 572, 630], "q = (1, 0, 1/2) ≡ (0, 1, 1/2)": [15, 36, 46, 49, 53, 54, 58, 59, 74, 74, 76, 78, 83, 89, 102, 108, 118, 132, 153, 162, 173, 284, 289, 293, 400, 409, 412, 416, 419, 431, 508, 536, 547, 577, 580, 630], "q = (1/2, 1/2, 0)": [16, 31, 39, 39, 45, 53, 59, 66, 72, 77, 79, 79, 85, 87, 104, 114, 118, 126, 154, 165, 168, 287, 291, 297, 400, 400, 406, 411, 419, 443, 511, 533, 536, 569, 595, 630]}, "dispersion_cm-1": {"(ζ, 0, 0)": {"ζ = 0": [0, 0, 0, 12, 42, 53, 58, 59, 68, 70, 72, 75, 91, 93, 99, 109, 118, 155, 164, 167, 170, 278, 293, 301, 393, 399, 412, 416, 419, 439, 509, 529, 532, 564, 602, 630], "ζ = 1/2*": [16, 32, 32, 39, 49, 52, 62, 64, 69, 77, 81, 83, 85, 88, 101, 116, 118, 126, 154, 165, 168, 289, 290, 297, 399, 402, 403, 408, 426, 440, 511, 533, 534, 577, 590, 630], "ζ = 1": [6, 22, 27, 44, 46, 50, 61, 61, 70, 70, 75, 78, 84, 86, 99, 114, 125, 130, 162, 167, 170, 276, 287, 302, 392, 399, 409, 410, 424, 444, 521, 524, 531, 559, 605, 631]}, "(0, ζ, 0)": {"ζ = 0": [-12, 0, 0, 0, 42, 52, 56, 59, 68, 70, 72, 75, 89, 93, 99, 111, 119, 149, 164, 167, 170, 277, 293, 301, 392, 399, 410, 412, 419, 445, 509, 524, 532, 558, 609, 630], "ζ = 1/2*": [-6, 13, 24, 37, 39, 54, 57, 58, 67, 70, 77, 78, 87, 90, 91, 112, 123, 142, 163, 167, 170, 277, 291, 300, 392, 399, 410, 413, 418, 445, 515, 523, 532, 559, 607, 631], "ζ = 1": [6, 22, 27, 44, 46, 50, 61, 61, 70, 70, 75, 78, 84, 86, 99, 114, 125, 130, 162, 167, 170, 276, 287, 302, 392, 399, 409, 410, 424, 444, 521, 524, 531, 559, 605, 631]}, "(0, 0, ζ)": {"ζ = 0": [-10, 0, 0, 0, 42, 56, 57, 59, 68, 70, 72, 75, 90, 93, 99, 109, 116, 164, 165, 167, 170, 278, 293, 301, 399, 410, 412, 416, 419, 433, 509, 532, 535, 564, 620, 630], "ζ = 1/4*": [-9, 15, 27, 40, 42, 53, 55, 59, 66, 70, 72, 75, 90, 93, 98, 111, 116, 159, 160, 165, 171, 285, 288, 299, 403, 404, 415, 416, 419, 433, 508, 532, 535, 563, 620, 630], "ζ = 1/2": [-10, 25, 35, 42, 46, 51, 57, 63, 65, 70, 75, 79, 85, 94, 98, 112, 115, 153, 155, 162, 173, 283, 292, 299, 400, 410, 411, 415, 419, 433, 508, 532, 535, 563, 621, 630]}}, "density_of_states": {"bin_width_cm-1": 40, "percent_of_modes": [8, 23, 15, 5, 7, 0, 0, 8, 0, 2, 13, 1, 3, 6, 5, 3], "percent_imaginary": 0.2}, "mean_frequency_cm-1": null, "zero_point_energy_meV_per_atom": null, "vibrational_entropy_J_per_K_mol_atoms": null, "isochoric_heat_capacity_J_per_K_mol_atoms": null}, "structure": {"cell": {"a": 6.859, "b": 11.946, "c": 6.836, "beta": 107.77}, "sites": [["Fr", "2a", 0, 0, 0], ["Fr", "4g", 0, 0.3292, 0], ["Rb", "4h", 0, 0.167, 0.5], ["I", "2d", 0, 0.5, 0.5], ["O", "4i", 0.3325, 0, 0.6813], ["O", "8j", 0.1702, 0.3868, 0.6638]], "relaxed_in": "r²SCAN", "starting_structure": "a guess, made by putting other elements into another crystal's structure, with its cell estimated from like compounds, by learned potentials and a fit to DFT's volumes"}, "ground_state": {"method": "r²SCAN", "program": "our DFT code", "energy_above_hull_meV_per_atom": 4, "magnetic_order": "none"}, "notes_on_the_results": {"notes": ["There are imaginary modes at 2 of the 6 wavevectors that were calculated. The lowest calculated mode is 12i cm⁻¹ at Γ. It has 75% of its kinetic energy on Fr and 10% on I. Fr moves furthest. So the crystal would probably distort at 0 K, unless zero-point motion prevents it. Heat can make such a structure stable, which harmonic phonons can't show.", "The optical frequencies at Γ are without the shift of the longitudinal modes, which takes none above the highest.", "The sums over the modes don't count as values, since they need every mode to be real. With every imaginary mode, which is 0.2% of all, taken as a real one of the same size, the sums over the zone give a mean frequency of 236 cm⁻¹, a zero-point energy of 43.9 meV per atom, and at 298 K an entropy of 34.8 and a heat capacity of 21.4 J/(K·mol of atoms). The lowest gap in the spectrum runs from 174 to 276 cm⁻¹."]}, "run_times": {"this_property": ["Our DFT code, r²SCAN single point (12 atoms, 128 k-points): 51 s on 4 vCPUs (Intel Xeon).", "Our DFT code, r²SCAN single point, 99 runs: from 28 s (12 atoms, 128 k-points) to 2.2 min (24 atoms, 64 k-points) on 16 vCPUs, summing to 2.1 h.", "Our DFT code, r²SCAN DFPT permittivity and Born charges with their ground state (12 atoms, 4×4×4 k-mesh, 4×4×4 k-mesh for the field's response in a reduced basis): 2.9 min on 16 vCPUs (Intel Xeon).", "phonopy, phonon spectrum and thermal properties from given force constants (12 atoms): 6 s on 4 vCPUs (AMD EPYC).", "phonopy, phonon density of states from given force constants (12 atoms): 3 s on 4 vCPUs (AMD EPYC).", "phonopy, phonon dispersion from given force constants (12 atoms): 2 s on 4 vCPUs (AMD EPYC).", "Together these used 34 vCPU-hours."]}}